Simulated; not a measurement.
{"subject": "Diffusion of Si in place of Ni, with one Ni vacancy, along the Σ3 (112)[1-10] symmetric tilt boundary of NiAl (CsCl type)", "series": ["Vacancies, alone or with a guest, diffusing along the Σ3 (112)[1-10] symmetric tilt boundary of NiAl (CsCl type), in which the moving element changes", "Diffusion of Si in place of Ni, with one Ni vacancy, along grain boundaries of NiAl (CsCl type), in which the boundary changes"], "method": "Plane-wave PAW r²SCAN, at a cutoff of 480 eV, with no spin–orbit coupling, zero-point energy, tunnelling or entropy. The periodic cell has 176 sites and one defect, 9.5 Å from its images. Its size is fixed, as are the atoms at its second boundary, 13.0 Å away. The perfect crystal's cell has 128 sites, and meshes that are about as dense. A learned potential proposed the defect's forms and the hops between them, some of several atoms at once, within about 4.5 Å of the boundary. An optimiser of ours then relaxed on r²SCAN's forces the forms that might be lowest, and the forms and saddles of the lowest routes, aiming at 0.03 eV/Å, on 5 k-points and with a Gaussian smearing of 0.25 eV. Those runs had no spin. It passed by those of the host's hops that the potential, corrected by the case's DFT results, put about 0.3 eV or more under their route's top. Hops in which atoms pass from site to site in a ring round the cell, or that take an antisite about half its width from the rest of the defect, were left out. Each relaxed hop was traced from end to end, in steps that move no atom by more than about 1 Å, so a short one may have no points but its ends and its top. No frequencies were calculated. Each energy is a single point on 29 k-points, with a search for lower electronic states, extrapolated from a smearing of 0.15 eV. There the program solves a few k-points and interpolates to the rest, and the search's trials take a coarser mesh. The other methods are such single points on r²SCAN's deciding structures, on 29 k-points, scaled to their own volume of NiAl: PBEsol (360 eV, lengths × 0.9993) and RPBE (360 eV, lengths × 1.0186). Lengths, charges and moments are r²SCAN's. A route is a chain of hops that carries Si on without end, at least partly along the named direction, and its migration barrier is its highest point over that defect's lowest form. A guest and its vacancy or extra atom travel together, within about half the cell's width, so routes on which they part are left out. Of the host's atoms only Ni was sent from site to site, so forms and routes with antisites weren't sought, though any that turned up count. They could raise or lower the barrier. Each migration barrier counts from the lowest state in its own cell, so where the boundary binds the mover it can have a higher one than the crystal and still carry more.", "known_errors": "In random cases without a gap, a second search, twice as hard and on another potential, changed the easiest direction's value by 0.03 eV on average (2% of the mean value), and by over 0.1 eV in 4 of 32, and the other direction's by 0.02 eV on average (1% of the mean value), and by over 0.1 eV in 3 of 32. In tests, mostly of metals' grain boundaries, a new search in a cell of about twice the area changed the easiest direction's value by 0.15 eV on average (8% of the mean value), and by over 0.1 eV in 7 of 12, and the other direction's by 0.13 eV on average (6% of the mean value), and by over 0.1 eV in 3 of 11. One ordered boundary or interface at 0 K isn't a real one, which is more disordered and has many routes. ", "lab_check": "Too few measurements could be compared to pass or fail our migration barriers in conducting compounds. The mean error of r²SCAN was 1.56 eV for 3 loosely measured activation energies of guests in films of TiN (205% of their size, with all of ours too high). Such measurements disagree widely, and a film may have open gaps between its grains.", "clean_boundary": {"method": "r²SCAN", "crystal": "CsCl type", "sigma": 3, "disorientation_deg": 60.0, "energy_J_m2": 0.427, "excess_volume_A": 0.12, "roomiest_hole_radius_A": 1.81, "roomiest_hole_radius_in_the_bulk_A": 1.6, "repeat_in_coincidence_cells": 1, "found_by": "A search of 1,011 trials on interatomic potentials, ranked by the learned PET-MAD, varied the grains' slide, the boundary's number of atoms and its repeat, at the crystal's composition. r²SCAN relaxed the lowest candidates, and this is the lowest of those that ended soundly, or the simplest that ties with it."}, "doubts": ["Some of these results are doubtful; see the notes after them."], "in_the_perfect_crystal": [{"defect": "Si in place of Ni, with one Ni vacancy", "searched": {"PET-MAD": {"starts": 20, "forms": 7, "paths": 30}, "r²SCAN": {"forms": 6, "paths": 3, "further_tops_looked_at": 1}}, "forms": [{"form": "A", "Si": {"neighbours_A": {"Ni": [2.33, 2.38, 2.38, 2.41, 2.41, 2.44], "Al": [2.57, 2.73, 2.73, 2.86, 2.92]}, "next_atom_beyond_those_A": 3.11, "Voronoi_volume_A3": 12.3, "from_the_nearest_Ni_site_A": 2.32}, "antisites": ["Al on Ni, 4.0 Å from the empty site", "Si on Al, 2.5 Å from the empty site"], "element_of_the_empty_site": "Ni", "emptiest_Ni_site_before_it_was_emptied": {"neighbours_A": {"Al": [2.48, 2.48, 2.48, 2.48, 2.48, 2.48, 2.48, 2.48], "Ni": [2.86, 2.86, 2.86, 2.86, 2.86, 2.86]}, "next_atom_beyond_those_A": 4.05, "Voronoi_volume_A3": 11.7}, "nearest_atom_to_that_site_now_A": 0.08, "Si_to_that_A": 2.65, "host_atoms_well_off_their_sites": 1, "over_the_lowest_form_eV": {"r²SCAN": 0.0}}, {"form": "B", "Si": {"neighbours_A": {"Al": [2.56, 2.56, 2.57, 2.57, 2.58, 2.58, 2.6, 2.6], "Ni": [2.77, 2.77, 2.78, 2.8, 2.9, 2.9]}, "next_atom_beyond_those_A": 4.0, "Voronoi_volume_A3": 12.6, "from_the_nearest_Ni_site_A": 0.06, "Bader_charge_e": -1.73}, "emptiest_Ni_site_before_it_was_emptied": {"neighbours_A": {"Al": [2.48, 2.48, 2.48, 2.48, 2.48, 2.48, 2.48, 2.48], "Ni": [2.86, 2.86, 2.86, 2.86, 2.86, 2.86]}, "next_atom_beyond_those_A": 4.05, "Voronoi_volume_A3": 11.7}, "nearest_atom_to_that_site_now_A": 2.36, "Si_to_that_A": 3.99, "over_the_lowest_form_eV": {"r²SCAN": 0.19}}, {"form": "C", "Si": {"neighbours_A": {"Ni": [2.32, 2.38, 2.38, 2.38, 2.38, 2.39], "Al": [2.61, 2.75, 2.82, 2.82]}, "next_atom_beyond_those_A": 2.98, "Voronoi_volume_A3": 12.3, "from_the_nearest_Ni_site_A": 2.34, "Bader_charge_e": -0.17}, "antisites": ["Al on Ni, 2.9 Å from the empty site", "Si on Al, 2.5 Å from the empty site"], "element_of_the_empty_site": "Ni", "emptiest_Ni_site_before_it_was_emptied": {"neighbours_A": {"Al": [2.48, 2.48, 2.48, 2.48, 2.48, 2.48, 2.48, 2.48], "Ni": [2.86, 2.86, 2.86, 2.86, 2.86, 2.86]}, "next_atom_beyond_those_A": 4.05, "Voronoi_volume_A3": 11.7}, "nearest_atom_to_that_site_now_A": 0.06, "Si_to_that_A": 2.63, "host_atoms_well_off_their_sites": 1, "over_the_lowest_form_eV": {"r²SCAN": 0.25}}], "main_hops": [{"hop": 1, "between_forms": ["B", "A"], "atoms_that_move_A": [["Si", 2.31], ["Al", 2.29]], "Si_at_the_top": {"neighbours_A": {"Ni": [2.33, 2.43, 2.43, 2.95, 2.98], "Al": [2.46, 2.46, 2.46, 2.57, 2.8, 2.91, 2.91]}, "next_atom_beyond_those_A": 3.35, "Voronoi_volume_A3": 12.9}, "top_over_its_two_ends_eV": {"r²SCAN": [0.95, 1.14]}, "top_over_the_lowest_form_eV": {"r²SCAN": 1.14}}, {"hop": 2, "between_forms": ["A", "C"], "atoms_that_move_A": [["Ni", 2.85]], "Ni_at_the_top": {"neighbours_A": {"Si": [2.08], "Al": [2.26, 2.3, 2.5], "Ni": [2.71]}, "next_atom_beyond_those_A": 2.74, "Voronoi_volume_A3": 14.8}, "top_over_its_two_ends_eV": {"r²SCAN": [2.18, 1.92]}, "top_over_the_lowest_form_eV": {"r²SCAN": 2.18}}], "lowest_route_in_any_direction": {"hops_in_a_repeat": 14, "repeat_A": 5.73, "highest_hop": 2, "migration_barrier_eV": {"r²SCAN": 2.18, "PBEsol": 2.05, "RPBE": 1.81}}}], "at_the_boundary": [{"defect": "Si in place of Ni, with one Ni vacancy", "searched": {"PET-MAD": {"starts": 76, "forms": 100, "paths": 600}, "r²SCAN": {"forms": 20, "paths": 10, "further_tops_looked_at": 10}}, "forms": [{"form": "A", "Si": {"height_A": 1.4, "neighbours_A": {"Ni": [2.28, 2.33, 2.35, 2.47, 2.73], "Al": [2.54, 2.62, 2.65, 2.7, 2.85]}, "next_atom_beyond_those_A": 2.99, "Voronoi_volume_A3": 13.0, "from_the_nearest_Ni_site_A": 2.16}, "antisites": ["Al on Ni, 4.0 Å from the empty site", "Si on Al, 2.4 Å from the empty site"], "element_of_the_empty_site": "Ni", "emptiest_Ni_site_before_it_was_emptied": {"height_A": 1.26, "neighbours_A": {"Al": [2.45, 2.45, 2.45, 2.46, 2.51, 2.54, 2.54], "Ni": [2.52, 2.82, 2.85, 2.85, 2.88, 2.88]}, "next_atom_beyond_those_A": 3.54, "Voronoi_volume_A3": 12.0}, "nearest_atom_to_that_site_now_A": 0.26, "Si_to_that_A": 2.7, "host_atoms_well_off_their_sites": 1, "over_the_lowest_form_eV": {"r²SCAN": 0.0}}, {"form": "B", "Si": {"height_A": 0.0, "neighbours_A": {"Ni": [2.34, 2.35], "Al": [2.52, 2.52, 2.55, 2.56]}, "next_atom_beyond_those_A": 3.08, "Voronoi_volume_A3": 15.1, "from_the_nearest_Ni_site_A": 1.3}, "emptiest_Ni_site_before_it_was_emptied": {"height_A": 1.26, "neighbours_A": {"Al": [2.45, 2.45, 2.45, 2.46, 2.51, 2.54, 2.54], "Ni": [2.52, 2.82, 2.85, 2.85, 2.88, 2.88]}, "next_atom_beyond_those_A": 3.54, "Voronoi_volume_A3": 12.0}, "nearest_atom_to_that_site_now_A": 1.31, "Si_to_that_A": 1.31, "over_the_lowest_form_eV": {"r²SCAN": 0.04}}, {"form": "C", "Si": {"height_A": 1.49, "neighbours_A": {"Ni": [2.24, 2.32, 2.32, 2.52, 2.52], "Al": [2.65, 2.65, 2.66, 2.7, 2.78]}, "next_atom_beyond_those_A": 3.25, "Voronoi_volume_A3": 12.9, "from_the_nearest_Ni_site_A": 2.19}, "antisites": ["Al on Ni, 4.1 Å from the empty site", "Si on Al, 2.4 Å from the empty site"], "element_of_the_empty_site": "Ni", "emptiest_Ni_site_before_it_was_emptied": {"height_A": 1.26, "neighbours_A": {"Al": [2.45, 2.45, 2.45, 2.46, 2.51, 2.54, 2.54], "Ni": [2.52, 2.82, 2.85, 2.85, 2.88, 2.88]}, "next_atom_beyond_those_A": 3.54, "Voronoi_volume_A3": 12.0}, "nearest_atom_to_that_site_now_A": 0.16, "Si_to_that_A": 2.71, "host_atoms_well_off_their_sites": 1, "over_the_lowest_form_eV": {"r²SCAN": 0.08}}, {"form": "D", "Si": {"height_A": 0.95, "neighbours_A": {"Ni": [2.24, 2.57, 2.59], "Al": [2.5, 2.59, 2.59, 2.6, 2.61, 2.69, 2.78]}, "next_atom_beyond_those_A": 3.04, "Voronoi_volume_A3": 12.6, "from_the_nearest_Ni_site_A": 0.35}, "emptiest_Ni_site_before_it_was_emptied": {"height_A": 2.35, "neighbours_A": {"Al": [2.43, 2.43, 2.47, 2.49, 2.49, 2.5, 2.5, 2.52], "Ni": [2.85, 2.85, 2.89, 2.89, 2.9, 2.9]}, "next_atom_beyond_those_A": 4.01, "Voronoi_volume_A3": 11.8}, "nearest_atom_to_that_site_now_A": 2.29, "Si_to_that_A": 4.98, "over_the_lowest_form_eV": {"r²SCAN": 0.25}}, {"form": "E", "Si": {"height_A": 0.89, "neighbours_A": {"Ni": [2.24, 2.48], "Al": [2.49, 2.58, 2.59, 2.62, 2.62, 2.72, 2.86]}, "next_atom_beyond_those_A": 3.05, "Voronoi_volume_A3": 13.4, "from_the_nearest_Ni_site_A": 0.43}, "emptiest_Ni_site_before_it_was_emptied": {"height_A": 0.0, "neighbours_A": {"Al": [2.48, 2.48, 2.52, 2.52, 2.55, 2.55, 2.55, 2.55], "Ni": [2.88, 2.88, 2.88, 2.88, 2.89, 2.89]}, "next_atom_beyond_those_A": 4.04, "Voronoi_volume_A3": 12.3}, "nearest_atom_to_that_site_now_A": 2.45, "Si_to_that_A": 2.65, "over_the_lowest_form_eV": {"r²SCAN": 0.76}}, {"form": "F", "Si": {"height_A": 0.02, "neighbours_A": {"Al": [2.47, 2.59, 2.59, 2.6, 2.65, 2.67, 2.68, 2.82], "Ni": [2.51, 2.54, 2.69, 2.72, 3.19]}, "next_atom_beyond_those_A": 3.81, "Voronoi_volume_A3": 12.8, "from_the_nearest_Ni_site_A": 0.2}, "emptiest_Ni_site_before_it_was_emptied": {"height_A": 1.26, "neighbours_A": {"Al": [2.45, 2.45, 2.45, 2.46, 2.51, 2.54, 2.54], "Ni": [2.52, 2.82, 2.85, 2.85, 2.88, 2.88]}, "next_atom_beyond_those_A": 3.54, "Voronoi_volume_A3": 12.0}, "nearest_atom_to_that_site_now_A": 2.21, "Si_to_that_A": 2.85, "over_the_lowest_form_eV": {"r²SCAN": 0.79}}, {"form": "G", "Si": {"height_A": 0.1, "neighbours_A": {"Ni": [2.33, 2.35, 2.36, 2.45, 2.48, 2.54], "Al": [2.61, 2.81, 2.81, 2.87]}, "next_atom_beyond_those_A": 2.99, "Voronoi_volume_A3": 13.1, "from_the_nearest_Ni_site_A": 2.37}, "antisites": ["Al on Ni, 4.1 Å from the empty site", "Si on Al, 2.5 Å from the empty site"], "element_of_the_empty_site": "Ni", "emptiest_Ni_site_before_it_was_emptied": {"height_A": 1.26, "neighbours_A": {"Al": [2.45, 2.45, 2.45, 2.46, 2.51, 2.54, 2.54], "Ni": [2.52, 2.82, 2.85, 2.85, 2.88, 2.88]}, "next_atom_beyond_those_A": 3.54, "Voronoi_volume_A3": 12.0}, "nearest_atom_to_that_site_now_A": 0.22, "Si_to_that_A": 2.73, "host_atoms_well_off_their_sites": 1, "over_the_lowest_form_eV": {"r²SCAN": 0.85}}, {"form": "H", "Si": {"height_A": 0.02, "neighbours_A": {"Al": [2.46, 2.6, 2.6, 2.68, 2.68, 2.7, 2.72, 2.72], "Ni": [2.61, 2.62, 2.68, 2.73, 2.97, 3.17]}, "next_atom_beyond_those_A": 3.86, "Voronoi_volume_A3": 13.0, "from_the_nearest_Ni_site_A": 0.23}, "emptiest_Ni_site_before_it_was_emptied": {"height_A": 1.26, "neighbours_A": {"Al": [2.45, 2.45, 2.45, 2.46, 2.51, 2.54, 2.54], "Ni": [2.52, 2.82, 2.85, 2.85, 2.88, 2.88]}, "next_atom_beyond_those_A": 3.54, "Voronoi_volume_A3": 12.0}, "nearest_atom_to_that_site_now_A": 2.27, "Si_to_that_A": 4.29, "over_the_lowest_form_eV": {"r²SCAN": 0.87}}], "main_hops": [{"hop": 1, "between_forms": ["E", "F"], "atoms_that_move_A": [["Si", 2.63]], "Si_at_the_top": {"height_A": 0.17, "neighbours_A": {"Ni": [2.17], "Al": [2.34, 2.39, 2.4, 2.49]}, "next_atom_beyond_those_A": 2.76, "Voronoi_volume_A3": 15.3}, "top_over_its_two_ends_eV": {"r²SCAN": [1.07, 1.04]}, "top_over_the_lowest_form_eV": {"r²SCAN": 1.83}}, {"hop": 2, "between_forms": ["G", "H"], "atoms_that_move_A": [["Si", 2.65], ["Al", 2.42]], "Si_at_the_top": {"height_A": 0.08, "neighbours_A": {"Ni": [2.32, 2.36], "Al": [2.46, 2.5, 2.54, 2.58, 2.63, 2.77]}, "next_atom_beyond_those_A": 3.09, "Voronoi_volume_A3": 13.9}, "top_over_its_two_ends_eV": {"r²SCAN": [1.37, 1.34]}, "top_over_the_lowest_form_eV": {"r²SCAN": 2.21}}, {"hop": 3, "between_forms": ["B", "E"], "atoms_that_move_A": [["Ni", 2.96], ["Si", 0.9]], "Si_at_the_top": {"height_A": 1.28, "neighbours_A": {"Ni": [2.16, 2.49, 2.65, 2.93, 3.02], "Al": [2.51, 2.52, 2.58, 2.6, 2.6, 2.69, 2.7]}, "next_atom_beyond_those_A": 3.34, "Voronoi_volume_A3": 12.4}, "top_over_its_two_ends_eV": {"r²SCAN": [2.26, 1.55]}, "top_over_the_lowest_form_eV": {"r²SCAN": 2.3}}, {"hop": 4, "between_forms": ["one that isn't listed", "D"], "atoms_that_move_A": [["Ni", 2.96]], "Ni_at_the_top": {"height_A": 1.47, "neighbours_A": {"Al": [2.2, 2.22, 2.37, 2.42]}, "next_atom_beyond_those_A": 2.76, "Voronoi_volume_A3": 14.9}, "top_over_the_lowest_form_eV": {"r²SCAN": 2.8}}, {"hop": 5, "between_forms": ["E", "D"], "atoms_that_move_A": [["Ni", 2.92]], "Ni_at_the_top": {"height_A": 0.85, "neighbours_A": {"Al": [2.26, 2.3, 2.31]}, "next_atom_beyond_those_A": 2.57, "Voronoi_volume_A3": 14.6}, "top_over_its_two_ends_eV": {"r²SCAN": [2.1, 2.61]}, "top_over_the_lowest_form_eV": {"r²SCAN": 2.86}}], "lowest_route_along_[1-10]": {"highest_hop": 3, "migration_barrier_eV": {"r²SCAN": 2.3, "PBEsol": 2.21, "RPBE": 1.95}}, "lowest_route_along_[11-1]": {"highest_hop": 5, "migration_barrier_eV": {"r²SCAN": 2.86, "PBEsol": 2.66, "RPBE": 2.4}}}], "result": {"in the perfect crystal": {"migration_barrier_eV": {"r²SCAN": 2.18, "PBEsol": 2.05, "RPBE": 1.81}}, "along [1-10]": {"migration_barrier_eV": {"r²SCAN": 2.3, "PBEsol": 2.21, "RPBE": 1.95}}, "along [11-1]": {"migration_barrier_eV": {"r²SCAN": 2.86, "PBEsol": 2.66, "RPBE": 2.4}}, "segregation_energy_eV_negative_if_bound": {"r²SCAN": -0.67, "PBEsol": -0.71, "RPBE": -0.67}, "easiest_top_over_the_lowest_state_in_the_perfect_crystal_eV": {"r²SCAN": 1.64, "PBEsol": 1.5, "RPBE": 1.28}, "easiest_direction_less_the_perfect_crystal_eV": {"r²SCAN": 0.13, "PBEsol": 0.16, "RPBE": 0.14}, "agreement": "The methods agree on the sign. In r²SCAN, PBEsol and RPBE the migration barrier is higher along the boundary. They span 0.03 eV, or 19% of the largest.", "with_the_segregation_energy_counted": {"about": "That difference plus the segregation energy is the change in the activation energy of the flux that this defect carries, while it's dilute and in equilibrium with the perfect crystal. A strongly bound one soon fills its sites, and then gains less. Another defect may carry more.", "easiest_direction_less_the_perfect_crystal_eV": {"r²SCAN": -0.54, "PBEsol": -0.56, "RPBE": -0.53}, "agreement": "The methods agree on the sign. In r²SCAN, PBEsol and RPBE that flux has a lower activation energy along the boundary. They span 0.03 eV, or 5% of the largest."}, "log10_rates": {"about": "The common logarithm of (kT/h) exp(−E/kT), per second, with that migration barrier as E. The prefactor is assumed, and entropies and correlation are left out, so it may be off by a few powers of ten. It's for a defect that is already there.", "at_100_C": {"easiest direction": {"r²SCAN": -18.2, "PBEsol": -17.0, "RPBE": -13.4, "spread": 4.8}, "perfect crystal": {"r²SCAN": -16.6, "PBEsol": -14.8, "RPBE": -11.6, "spread": 5.0}}, "at_400_C": {"easiest direction": {"r²SCAN": -4.1, "PBEsol": -3.4, "RPBE": -1.5, "spread": 2.6}, "perfect crystal": {"r²SCAN": -3.2, "PBEsol": -2.2, "RPBE": -0.4, "spread": 2.8}}}}, "structures": {"of": "Si in place of Ni, with one Ni vacancy, at the boundary, relaxed in r²SCAN", "cell_A": [[8.0999, 4.9602, 0.0], [-8.0999, 4.9602, 0.0], [0.0, 0.0, 25.9508]], "boundary_at_z_A": 12.98, "symbols": "Al Al Al Al Al Al Al Al Al Al Al Al Ni Ni Ni Ni Ni Ni Ni Ni Ni Ni Ni Ni Al Al Al Al Al Al Al Al Al Al Al Al Al Al Al Al Al Al Al Al Al Al Al Al Al Al Al Al Al Al Al Al Al Al Al Al Al Al Al Al Al Al Al Al Al Al Al Al Al Al Al Al Al Al Al Al Al Al Al Al Al Al Al Al Al Al Al Al Al Al Al Al Al Al Al Al Ni Ni Ni Ni Ni Ni Ni Ni Ni Ni Ni Ni Ni Ni Ni Ni Ni Ni Ni Ni Ni Ni Ni Ni Ni Ni Ni Ni Ni Ni Ni Ni Ni Ni Ni Ni Ni Ni Ni Ni Ni Ni Ni Ni Ni Ni Ni Ni Ni Ni Ni Ni Ni Ni Ni Ni Ni Ni Ni Ni Ni Ni Ni Ni Ni Ni Ni Ni Ni Ni Ni Ni Ni Ni Si", "lowest_form_A": [[-1.01, 5.8, 0.0], [-3.04, 7.44, 1.31], [-3.04, 7.44, 24.64], [3.04, 0.83, 0.0], [1.01, 2.48, 1.31], [1.01, 2.48, 24.64], [3.04, 5.8, 0.0], [1.01, 7.44, 1.31], [1.01, 7.44, 24.64], [7.09, 5.8, 0.0], [5.06, 7.44, 1.31], [5.06, 7.44, 24.64], [-1.01, 8.28, 0.0], [-3.04, 9.89, 1.26], [-3.04, 9.89, 24.69], [3.04, 3.32, 0.0], [1.01, 4.93, 1.26], [1.01, 4.93, 24.69], [3.04, 8.28, 0.0], [1.01, 9.89, 1.26], [1.01, 9.89, 24.69], [7.09, 8.28, 0.0], [5.06, 9.89, 1.26], [5.06, 9.89, 24.69], [-1.01, 9.1, 2.38], [-3.04, 5.79, 3.56], [-1.02, 7.46, 4.73], [-3.04, 9.11, 5.89], [-1.02, 5.82, 7.08], [-3.04, 7.49, 8.27], [-1.05, 9.12, 9.39], [-3.13, 5.88, 10.52], [-1.02, 5.17, 11.9], [-3.05, 9.08, 12.95], [-1.01, 7.43, 14.2], [-3.04, 5.76, 15.35], [-1.01, 9.07, 16.53], [-3.03, 7.42, 17.69], [-1.01, 5.77, 18.87], [-3.04, 9.09, 20.04], [-1.01, 7.44, 21.22], [-3.04, 5.78, 22.39], [-1.01, 9.09, 23.57], [3.04, 4.14, 2.38], [1.01, 0.83, 3.56], [3.04, 2.5, 4.73], [1.01, 4.16, 5.91], [3.03, 0.84, 7.05], [1.0, 2.51, 8.24], [3.08, 4.15, 9.42], [1.01, 0.84, 10.58], [3.1, 2.56, 11.63], [1.12, 4.09, 13.03], [3.06, 2.43, 14.26], [1.01, 0.81, 15.36], [3.05, 4.1, 16.54], [1.02, 2.46, 17.7], [3.04, 0.8, 18.88], [1.01, 4.13, 20.03], [3.04, 2.48, 21.22], [1.01, 0.82, 22.39], [3.04, 4.13, 23.57], [3.04, 9.1, 2.38], [1.01, 5.8, 3.56], [3.03, 7.46, 4.73], [1.01, 9.12, 5.91], [3.02, 5.8, 7.05], [1.01, 7.47, 8.26], [3.01, 9.11, 9.42], [1.12, 5.81, 10.52], [3.03, 7.5, 11.65], [1.03, 9.1, 12.99], [3.02, 7.39, 14.27], [1.01, 5.77, 15.34], [3.03, 9.06, 16.54], [1.01, 7.42, 17.69], [3.04, 5.76, 18.89], [1.01, 9.09, 20.04], [3.04, 7.44, 21.22], [1.01, 5.78, 22.39], [3.04, 9.09, 23.57], [7.09, 9.1, 2.38], [5.06, 5.8, 3.56], [7.08, 7.46, 4.72], [5.06, 9.12, 5.91], [7.1, 5.82, 7.04], [5.07, 7.49, 8.25], [7.09, 9.09, 9.38], [5.06, 5.76, 10.58], [7.09, 7.4, 11.66], [4.96, 9.04, 13.04], [7.09, 7.43, 14.27], [5.07, 5.76, 15.36], [7.09, 9.07, 16.55], [5.06, 7.42, 17.71], [7.09, 5.77, 18.89], [5.06, 9.09, 20.04], [7.09, 7.44, 21.22], [5.06, 5.78, 22.39], [7.09, 9.09, 23.56], [-1.01, 6.61, 2.36], [-3.04, 8.29, 3.58], [-1.02, 4.98, 4.74], [-3.04, 6.64, 5.89], [-1.02, 8.3, 7.09], [-3.03, 9.97, 8.19], [-1.0, 6.61, 9.52], [-2.96, 6.59, 12.9], [-1.01, 4.96, 14.24], [-3.02, 8.25, 15.31], [-1.01, 6.58, 16.52], [-3.03, 9.89, 17.72], [-1.01, 8.24, 18.85], [-3.04, 6.61, 20.06], [-1.01, 4.96, 21.21], [-3.04, 8.28, 22.37], [-1.01, 6.6, 23.6], [3.04, 1.65, 2.35], [1.01, 3.33, 3.58], [3.03, 0.02, 4.73], [1.01, 1.69, 5.87], [3.04, 3.32, 7.1], [1.0, 4.99, 8.24], [2.98, 1.66, 9.37], [1.02, 3.35, 10.64], [3.04, 0.11, 11.73], [1.02, 1.64, 12.95], [3.01, -0.0, 14.27], [1.03, 3.29, 15.34], [3.04, 1.61, 16.55], [1.02, 4.94, 17.7], [3.05, 3.27, 18.86], [1.01, 1.66, 20.07], [3.04, 0.0, 21.22], [1.01, 3.32, 22.37], [3.04, 1.64, 23.6], [3.04, 6.61, 2.35], [1.01, 8.29, 3.58], [3.04, 4.98, 4.73], [1.0, 6.65, 5.89], [3.03, 8.28, 7.1], [1.01, 9.96, 8.24], [3.09, 6.61, 9.38], [0.91, 8.26, 10.67], [3.04, 5.05, 11.74], [0.94, 6.59, 12.88], [3.06, 4.96, 14.27], [0.99, 8.25, 15.3], [3.04, 6.57, 16.55], [1.01, 9.9, 17.71], [3.03, 8.23, 18.86], [1.01, 6.62, 20.06], [3.04, 4.96, 21.22], [1.01, 8.28, 22.37], [3.04, 6.6, 23.6], [7.09, 6.61, 2.35], [5.06, 8.29, 3.59], [7.09, 4.98, 4.72], [5.06, 6.64, 5.89], [7.08, 8.28, 7.07], [5.06, 9.97, 8.25], [7.07, 6.6, 9.39], [5.08, 8.34, 10.64], [7.09, 4.99, 11.72], [5.06, 6.58, 12.94], [7.09, 5.0, 14.25], [5.05, 8.24, 15.36], [7.09, 6.58, 16.55], [5.06, 9.9, 17.7], [7.09, 8.24, 18.86], [5.06, 6.62, 20.07], [7.09, 4.96, 21.22], [5.06, 8.28, 22.37], [7.09, 6.6, 23.6], [-1.19, 7.68, 11.57]], "top_of_the_easiest_route_A": [[-1.01, 5.8, 0.0], [-3.04, 7.44, 1.31], [-3.04, 7.44, 24.64], [3.04, 0.83, 0.0], [1.01, 2.48, 1.31], [1.01, 2.48, 24.64], [3.04, 5.8, 0.0], [1.01, 7.44, 1.31], [1.01, 7.44, 24.64], [7.09, 5.8, 0.0], [5.06, 7.44, 1.31], [5.06, 7.44, 24.64], [-1.01, 8.28, 0.0], [-3.04, 9.89, 1.26], [-3.04, 9.89, 24.69], [3.04, 3.32, 0.0], [1.01, 4.93, 1.26], [1.01, 4.93, 24.69], [3.04, 8.28, 0.0], [1.01, 9.89, 1.26], [1.01, 9.89, 24.69], [7.09, 8.28, 0.0], [5.06, 9.89, 1.26], [5.06, 9.89, 24.69], [-1.01, 9.09, 2.38], [-3.04, 5.78, 3.56], [-1.02, 7.42, 4.72], [-3.05, 9.08, 5.91], [-1.02, 5.76, 7.05], [-3.04, 7.41, 8.24], [-1.02, 9.04, 9.39], [-3.08, 5.8, 10.64], [-1.01, 7.42, 11.66], [-3.03, 9.03, 12.98], [-0.91, 7.69, 14.34], [-3.03, 5.83, 15.39], [-1.01, 9.19, 16.57], [-3.03, 7.5, 17.72], [-1.01, 5.83, 18.9], [-3.04, 9.13, 20.06], [-1.01, 7.47, 21.24], [-3.04, 5.8, 22.4], [-1.01, 9.1, 23.57], [3.04, 4.13, 2.38], [1.01, 0.82, 3.56], [3.03, 2.47, 4.73], [1.02, 4.12, 5.9], [3.03, 0.8, 7.06], [1.01, 2.45, 8.26], [3.0, 4.1, 9.41], [0.99, 0.8, 10.59], [2.98, 2.46, 11.65], [1.13, 4.11, 13.07], [3.05, 2.5, 14.32], [1.0, 0.87, 15.4], [3.05, 4.18, 16.57], [1.01, 2.53, 17.73], [3.05, 0.86, 18.9], [1.01, 4.18, 20.04], [3.04, 2.51, 21.24], [1.01, 0.84, 22.4], [3.04, 4.14, 23.57], [3.04, 9.09, 2.38], [1.01, 5.78, 3.56], [3.04, 7.43, 4.72], [1.01, 9.08, 5.91], [3.04, 5.76, 7.05], [1.01, 7.42, 8.24], [3.04, 9.05, 9.41], [1.08, 5.8, 10.54], [3.05, 7.4, 11.66], [1.04, 9.11, 12.99], [3.01, 7.45, 14.3], [0.96, 5.82, 15.34], [3.04, 9.14, 16.58], [1.02, 7.49, 17.74], [3.03, 5.81, 18.9], [1.02, 9.14, 20.06], [3.04, 7.46, 21.24], [1.01, 5.8, 22.4], [3.04, 9.1, 23.57], [7.09, 9.09, 2.38], [5.06, 5.78, 3.56], [7.09, 7.42, 4.7], [5.06, 9.09, 5.9], [7.09, 5.75, 7.06], [5.07, 7.41, 8.24], [7.08, 9.02, 9.27], [5.05, 5.74, 10.59], [7.06, 7.17, 11.74], [4.86, 9.02, 13.0], [7.08, 7.6, 14.3], [5.07, 5.83, 15.39], [7.08, 9.18, 16.54], [5.06, 7.49, 17.73], [7.09, 5.84, 18.9], [5.07, 9.14, 20.05], [7.09, 7.47, 21.23], [5.06, 5.8, 22.4], [7.09, 9.1, 23.57], [-1.01, 6.6, 2.35], [-3.04, 8.28, 3.58], [-1.02, 4.95, 4.72], [-3.04, 6.61, 5.88], [-1.02, 8.23, 7.06], [-3.05, 9.88, 8.24], [-1.02, 6.54, 9.4], [-3.06, 8.25, 10.59], [-1.85, 5.93, 13.27], [-3.03, 8.32, 15.35], [-1.0, 6.7, 16.59], [-3.04, 9.98, 17.74], [-1.01, 8.32, 18.89], [-3.03, 6.66, 20.08], [-1.01, 4.99, 21.23], [-3.04, 8.3, 22.37], [-1.01, 6.61, 23.6], [3.04, 1.64, 2.35], [1.02, 3.31, 3.58], [3.04, -0.0, 4.73], [1.01, 1.65, 5.88], [3.02, 3.26, 7.1], [1.01, 4.94, 8.22], [3.05, 1.59, 9.39], [0.86, 3.36, 10.73], [2.98, -0.01, 11.67], [1.05, 1.66, 13.02], [3.0, 0.06, 14.29], [1.03, 3.34, 15.39], [3.03, 1.69, 16.57], [1.0, 5.02, 17.69], [3.04, 3.33, 18.88], [1.02, 1.7, 20.08], [3.04, 0.03, 21.23], [1.01, 3.34, 22.37], [3.04, 1.65, 23.6], [3.04, 6.6, 2.35], [1.01, 8.27, 3.58], [3.04, 4.96, 4.72], [1.01, 6.61, 5.88], [3.04, 8.24, 7.09], [1.01, 9.89, 8.25], [3.06, 6.57, 9.37], [1.01, 8.24, 10.63], [3.05, 4.94, 11.72], [1.02, 6.59, 12.96], [3.06, 5.01, 14.26], [1.06, 8.32, 15.41], [3.04, 6.63, 16.58], [1.02, 9.97, 17.74], [3.05, 8.29, 18.9], [1.01, 6.66, 20.08], [3.03, 4.99, 21.23], [1.01, 8.3, 22.38], [3.04, 6.61, 23.6], [7.09, 6.6, 2.34], [5.06, 8.28, 3.58], [7.09, 4.94, 4.74], [5.06, 6.6, 5.88], [7.09, 8.21, 7.02], [5.05, 9.9, 8.25], [7.08, 6.54, 9.39], [5.14, 8.27, 10.64], [7.07, 4.84, 11.7], [5.03, 6.59, 13.0], [7.08, 5.15, 14.2], [5.03, 8.31, 15.38], [7.08, 6.7, 16.55], [5.08, 9.97, 17.72], [7.09, 8.3, 18.87], [5.06, 6.66, 20.08], [7.09, 4.99, 21.22], [5.06, 8.3, 22.37], [7.09, 6.61, 23.6], [-0.99, 4.72, 11.69]]}, "notes_on_the_results": {"doubts": ["For Si in place of Ni, with one Ni vacancy, at the boundary: at its highest point along [11-1] the two sides have sheared by 0.7 Å, which one defect couldn't do to a wide boundary, so that barrier may depend on the cell's width.", "For Si in place of Ni, with one Ni vacancy, at the boundary: its lowest form has an atom on another element's site, and might come apart. Such forms weren't sought systematically, so other cells may have one that was missed. The relaxed hops of its routes don't pass that form, so its barriers assume equilibrium between the forms, and leaving it may take more.", "For Si in place of Ni, with one Ni vacancy, at the boundary: its route along [1-10] passes a form with an atom on another element's site, and such routes weren't sought systematically.", "For Si in place of Ni, with one Ni vacancy, at the boundary: its route along [11-1] passes a form with an atom on another element's site, and such routes weren't sought systematically.", "For Si in place of Ni, with one Ni vacancy, in the perfect crystal: its lowest form has an atom on another element's site, and might come apart. Such forms weren't sought systematically, so other cells may have one that was missed. In r²SCAN, at the relaxations' settings, it lies 0.13 eV under the lowest relaxed form with none, from which its barriers would be that much lower.", "For Si in place of Ni, with one Ni vacancy, in the perfect crystal: its route in any direction passes a form with an atom on another element's site, and such routes weren't sought systematically."]}, "run_times": ["search for forms and paths on the learned potential PET-MAD, 2 runs (127 to 175 atoms): 34 to 9,426 s each on 16 vCPUs (AMD EPYC, AMD EPYC 9755).", "r²SCAN relaxations of forms, paths and saddles in the DFT code, 42 runs (127 to 175 atoms): 122 to 6,953 s each on 8 vCPUs (AMD EPYC, AMD EPYC 9755, AMD EPYC 9845, Intel Xeon, Intel Xeon 6975P-C).", "search for forms and paths on the learned potential PET-MAD, 15 runs (127 to 175 atoms): 2 to 1,147 s each on 8 vCPUs (AMD EPYC, AMD EPYC 9755, Intel Xeon).", "r²SCAN single point, with a search for lower electronic states, in the DFT code, 16 runs (127 to 175 atoms): 204 to 1,737 s each on 16 vCPUs (AMD EPYC, AMD EPYC 9755, Intel Xeon, Intel Xeon 6975P-C).", "PBEsol stresses of the perfect crystal, for its lattice, in the DFT code (2 atoms): 5 s on 16 vCPUs (AMD EPYC).", "PBEsol single point, with a search for lower electronic states, in the DFT code, 6 runs (127 to 175 atoms): 21 to 23 s each on one H100.", "RPBE stresses of the perfect crystal, for its lattice, in the DFT code (2 atoms): 7 s on 16 vCPUs (AMD EPYC).", "RPBE single point, with a search for lower electronic states, in the DFT code, 7 runs (127 to 175 atoms): 18 to 22 s each on one H100.", "r²SCAN single point, with a search for lower electronic states, in the DFT code, 2 runs (128 to 176 atoms): 32 to 45 s each on one H200.", "PBEsol single point, with a search for lower electronic states, in the DFT code, 2 runs (128 to 176 atoms): 20 to 24 s each on one H200.", "RPBE single point, with a search for lower electronic states, in the DFT code (176 atoms): 21 s on one H200.", "r²SCAN relaxations of forms, paths and saddles in the DFT code, 5 runs (127 atoms): 9 to 17 s each on one H100.", "force constants on the learned potential PET-MAD, from which DFT's optimiser starts, 3 runs (127 atoms): 29 to 68 s each on 8 vCPUs (AMD EPYC 9755).", "r²SCAN single point, with a search for lower electronic states, in the DFT code, 2 runs (127 atoms): 32 to 34 s each on one H100.", "PBEsol single point, with a search for lower electronic states, in the DFT code (127 atoms): 64 s on 16 vCPUs (AMD EPYC).", "RPBE single point, with a search for lower electronic states, in the DFT code (127 atoms): 53 s on 16 vCPUs (AMD EPYC)."]}